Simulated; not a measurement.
{"formula": "Ba3LuCrS6", "space_group": "R-3c", "property": "a calculation that gave no result", "of": {"calculation": "magnetocrystalline anisotropy", "settings": {"functional": "r2SCAN", "self-consistent": false}}, "method": {"name": "magnetocrystalline anisotropy, for the crystal as relaxed in r²SCAN+rVV10", "program": "dft"}, "notes": ["The remaining notes are on the crystal's structure and ground state.", "Without a U, the gap in r²SCAN+rVV10 of a compound with moments on an open d shell can be several times too narrow.", "r²SCAN+rVV10 can choose the wrong magnetic order, or give one to a crystal that really has none."], "structure": {"cell": {"a": 11.931, "c": 13.345}, "sites": [["Ba", "18e", 0.3765, 0, 0.25], ["Lu", "6a", 0, 0, 0.25], ["Cr", "6b", 0, 0, 0], ["S", "36f", 0.0245, 0.1742, 0.3871]], "relaxed_in": "r²SCAN+rVV10", "starting_structure": "a guess, made by putting other elements into another crystal's structure, and relaxing or resizing it with learned potentials"}, "ground_state": {"method": "r²SCAN+rVV10", "program": "dft", "energy_above_hull_meV_per_atom": 0, "magnetic_order": "antiferromagnetic"}, "notes_on_the_results": {"notes": ["The anisotropy is not settled, since the spins' response to spin–orbit coupling comes out unstable in second variation. Self-consistent runs, which don't need that response, weren't made. An unstable response may be the method's fault, or the calculated collinear order may be no minimum."]}, "run_times": {"this_calculation": ["r²SCAN single point with force-theorem magnetic anisotropy, stopped by an error, 3 runs (22 atoms, 3×3×3 k-mesh, spin-polarised): 32 to 61 s each on 16 vCPUs, summing to 2.1 min.", "r²SCAN single point (22 atoms, 3×3×3 k-mesh, spin-polarised): 86 s on 4 vCPUs (Intel Xeon).", "pymatgen, Ewald sums of magnetic dipoles: 1 s on 4 vCPUs (Intel Xeon).", "Together these used 39 vCPU-minutes."]}}